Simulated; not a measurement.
{"series": "The (100) films of CoSi (B20) with both faces ending in Co and Si that, as cut, lies 0.87 Å above the next layer, of Co and Si, with O on the upper face", "what_changes": "the thickness", "about": "These values are gathered from the members' own records, and the series may have further members that aren't given here. A pair of members is compared in the methods that have both. The methods disagree on it if two put it in opposite orders, each by more than any stated margin, and it's otherwise too close to tell if one is within that margin. Signs are counted likewise. A percentage is null where the mean size is within the margin. Agreement between methods doesn't show that they're right.", "quantities": [{"quantity": "the ballistic conductance per area along [010], in 1/(fΩ m²)", "methods_and_checks": ["Plane-wave DFT in VASP, for perfect, free-standing cuts through the crystal, relaxed in r²SCAN, and scaled to each other method's lattice. The cover has one atom in each repeat of the bare film, or 5.2 per nm². It's perfectly ordered, so it changes the bands but scatters nothing. Its atoms lie 4.4 Å apart, in rows that are 4.4 Å apart and run at 0° to [010] and 90° to [001]. Sizes are nominal. The ballistic conductance counts the open channels at 300 K, and isn't a resistivity. It hasn't been checked against measurements."], "members": [{"member": "0.66 nm, of Co6OSi6", "note": "It has moments in r²SCAN, unlike the bulk in these runs. r²SCAN tends to overestimate a metal's moments, so they may be too large or spurious. Of the bare film. The methods differ by over half on the largest moment, which is part of their spread. Of the bare film. In RPBE the conductance changes by over half within 0.1 eV of the chemical potential, so a small error in the levels would move it much.", "r²SCAN": 0.227, "PBEsol": 0.295, "RPBE": 0.181}, {"member": "1.10 nm, of Co10OSi10", "note": "It has moments in r²SCAN, unlike the bulk in these runs. r²SCAN tends to overestimate a metal's moments, so they may be too large or spurious. In RPBE two starts ended in different states of the spins. Of the bare film. The methods differ by over half on the largest moment, which is part of their spread.", "r²SCAN": 0.205, "PBEsol": 0.258, "RPBE": 0.213}, {"member": "1.75 nm, of Co16OSi16", "note": "It has moments in r²SCAN, unlike the bulk in these runs. r²SCAN tends to overestimate a metal's moments, so they may be too large or spurious. Of the bare film. The methods differ by over half on the largest moment, which is part of their spread.", "r²SCAN": 0.148, "PBEsol": 0.213, "RPBE": 0.183}], "agreement": {"margin": 0.002, "all methods": {"on_each_member's_sign": {"agree": 3, "disagree": 0}, "on_each_pair's_order": {"agree": 1, "disagree": 1, "too_close_to_tell": 1}}, "PBEsol against r²SCAN": {"on_each_member's_sign": {"agree": 3, "disagree": 0}, "on_each_pair's_order": {"agree": 3, "disagree": 0}, "mean_difference": 0.062, "mean_absolute_difference_as_percent_of_the_mean_size": 32.1, "mean_absolute_difference_in_changes_between_members_as_percent_of_their_mean_size": 19.0}, "RPBE against r²SCAN": {"on_each_member's_sign": {"agree": 3, "disagree": 0}, "on_each_pair's_order": {"agree": 1, "disagree": 1, "too_close_to_tell": 1}, "mean_difference": -0.001, "mean_absolute_difference_as_percent_of_the_mean_size": 15.3, "mean_absolute_difference_in_changes_between_members_as_percent_of_their_mean_size": 102.5}}}, {"quantity": "the ballistic conductance per area along [001], in 1/(fΩ m²)", "methods_and_checks": ["Plane-wave DFT in VASP, for perfect, free-standing cuts through the crystal, relaxed in r²SCAN, and scaled to each other method's lattice. The cover has one atom in each repeat of the bare film, or 5.2 per nm². It's perfectly ordered, so it changes the bands but scatters nothing. Its atoms lie 4.4 Å apart, in rows that are 4.4 Å apart and run at 0° to [010] and 90° to [001]. Sizes are nominal. The ballistic conductance counts the open channels at 300 K, and isn't a resistivity. It hasn't been checked against measurements."], "members": [{"member": "0.66 nm, of Co6OSi6", "note": "It has moments in r²SCAN, unlike the bulk in these runs. r²SCAN tends to overestimate a metal's moments, so they may be too large or spurious. Of the bare film. The methods differ by over half on the largest moment, which is part of their spread. Of the bare film. In RPBE the conductance changes by over half within 0.1 eV of the chemical potential, so a small error in the levels would move it much.", "r²SCAN": 0.302, "PBEsol": 0.324, "RPBE": 0.189}, {"member": "1.10 nm, of Co10OSi10", "note": "It has moments in r²SCAN, unlike the bulk in these runs. r²SCAN tends to overestimate a metal's moments, so they may be too large or spurious. In RPBE two starts ended in different states of the spins. Of the bare film. The methods differ by over half on the largest moment, which is part of their spread.", "r²SCAN": 0.147, "PBEsol": 0.247, "RPBE": 0.203}, {"member": "1.75 nm, of Co16OSi16", "note": "It has moments in r²SCAN, unlike the bulk in these runs. r²SCAN tends to overestimate a metal's moments, so they may be too large or spurious. Of the bare film. The methods differ by over half on the largest moment, which is part of their spread.", "r²SCAN": 0.126, "PBEsol": 0.21, "RPBE": 0.175}], "agreement": {"margin": 0.002, "all methods": {"on_each_member's_sign": {"agree": 3, "disagree": 0}, "on_each_pair's_order": {"agree": 2, "disagree": 1}}, "PBEsol against r²SCAN": {"on_each_member's_sign": {"agree": 3, "disagree": 0}, "on_each_pair's_order": {"agree": 3, "disagree": 0}, "mean_difference": 0.0687, "mean_absolute_difference_as_percent_of_the_mean_size": 35.8, "mean_absolute_difference_in_changes_between_members_as_percent_of_their_mean_size": 44.3}, "RPBE against r²SCAN": {"on_each_member's_sign": {"agree": 3, "disagree": 0}, "on_each_pair's_order": {"agree": 2, "disagree": 1}, "mean_difference": -0.00267, "mean_absolute_difference_as_percent_of_the_mean_size": 37.9, "mean_absolute_difference_in_changes_between_members_as_percent_of_their_mean_size": 96.0}}}, {"quantity": "the adsorption energy over half a molecule, in eV", "methods_and_checks": ["Plane-wave DFT in VASP, for perfect, free-standing cuts through the crystal, relaxed in r²SCAN, and scaled to each other method's lattice. The cover has one atom in each repeat of the bare film, or 5.2 per nm². It's perfectly ordered, so it changes the bands but scatters nothing. Its atoms lie 4.4 Å apart, in rows that are 4.4 Å apart and run at 0° to [010] and 90° to [001]. Sizes are nominal. The ballistic conductance counts the open channels at 300 K, and isn't a resistivity. It hasn't been checked against measurements."], "members": [{"member": "0.66 nm, of Co6OSi6", "note": "It has moments in r²SCAN, unlike the bulk in these runs. r²SCAN tends to overestimate a metal's moments, so they may be too large or spurious. Of the bare film. The methods differ by over half on the largest moment, which is part of their spread. Of the bare film. In RPBE the conductance changes by over half within 0.1 eV of the chemical potential, so a small error in the levels would move it much.", "r²SCAN": -2.82, "PBEsol": -2.75, "RPBE": -2.37}, {"member": "1.10 nm, of Co10OSi10", "note": "It has moments in r²SCAN, unlike the bulk in these runs. r²SCAN tends to overestimate a metal's moments, so they may be too large or spurious. In RPBE two starts ended in different states of the spins. Of the bare film. The methods differ by over half on the largest moment, which is part of their spread.", "r²SCAN": -2.85, "PBEsol": -2.72, "RPBE": -2.36}, {"member": "1.75 nm, of Co16OSi16", "note": "It has moments in r²SCAN, unlike the bulk in these runs. r²SCAN tends to overestimate a metal's moments, so they may be too large or spurious. Of the bare film. The methods differ by over half on the largest moment, which is part of their spread.", "r²SCAN": -2.85, "PBEsol": -2.73, "RPBE": -2.37}], "agreement": {"margin": 0.03, "all methods": {"on_each_member's_sign": {"agree": 3, "disagree": 0}, "on_each_pair's_order": {"agree": 0, "disagree": 0, "too_close_to_tell": 3}}, "PBEsol against r²SCAN": {"on_each_member's_sign": {"agree": 3, "disagree": 0}, "on_each_pair's_order": {"agree": 0, "disagree": 0, "too_close_to_tell": 3}, "mean_difference": 0.107, "mean_absolute_difference_as_percent_of_the_mean_size": 3.8, "mean_absolute_difference_in_changes_between_members_as_percent_of_their_mean_size": null}, "RPBE against r²SCAN": {"on_each_member's_sign": {"agree": 3, "disagree": 0}, "on_each_pair's_order": {"agree": 0, "disagree": 0, "too_close_to_tell": 3}, "mean_difference": 0.473, "mean_absolute_difference_as_percent_of_the_mean_size": 16.7, "mean_absolute_difference_in_changes_between_members_as_percent_of_their_mean_size": null}}}]}